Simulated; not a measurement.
{"series": "Adsorption of CHx on bare CoSi₂(111), ending in a Si–Co–Si trilayer", "what_changes": "the number of H", "about": "These values are gathered from the members' own records, and the series may have further members that aren't given here. A pair of members is compared in the methods that have both. The methods disagree on it if two put it in opposite orders, each by more than any stated margin, and it's otherwise too close to tell if one is within that margin. Signs are counted likewise. A percentage is null where the mean size is within the margin. Agreement between methods doesn't show that they're right.", "quantities": [{"quantity": "adsorption energy, in eV", "methods_and_checks": ["Plane-wave PAW DFT, with one adsorbate in a periodic slab's cell. A learned potential proposed the poses, r²SCAN+rVV10 relaxed the best, and the other functionals took its lowest structure, which they relaxed again on metals and left as it was elsewhere, so another form may be lower in them. Each value is for the lowest structure found in which the adsorbate stays whole, counted from the clean slab and the free adsorbate, and is negative for binding. A member that reacted in every start, or in effect in its lowest structure, is missing. Reactions weren't searched for and no barrier was calculated, so a member with no remark on a lower product may be only metastable too. Members can also differ in their cell, as each one's coverage shows, and unlike surfaces in their slab's thickness and in how fully they're ended."], "members": [{"member": "CH2", "note": "0.9 per nm²; C bonded to the surface's Si at 1.83 Å; its class is unchecked against measurements", "r²SCAN+rVV10": -4.35, "rev-vdW-DF2": -4.46, "vdW-DF2": -3.88, "RPBE": -3.98}, {"member": "CH3", "note": "0.9 per nm²; C bonded to the surface's Si at 1.89 Å; its class is unchecked against measurements", "r²SCAN+rVV10": -2.39, "rev-vdW-DF2": -2.44, "vdW-DF2": -2.08, "RPBE": -2.06}, {"member": "CH4", "note": "0.9 per nm²; no bond to the surface; its class is unchecked against measurements", "r²SCAN+rVV10": -0.12, "rev-vdW-DF2": -0.12, "vdW-DF2": -0.13}], "agreement": {"margin": 0.05, "all methods": {"on_each_member's_sign": {"agree": 3, "disagree": 0}, "on_each_pair's_order": {"agree": 3, "disagree": 0}}, "rev-vdW-DF2 against r²SCAN+rVV10": {"on_each_member's_sign": {"agree": 3, "disagree": 0}, "on_each_pair's_order": {"agree": 3, "disagree": 0}, "mean_difference": -0.0533, "mean_absolute_difference_as_percent_of_the_mean_size": 2.3, "mean_absolute_difference_in_changes_between_members_as_percent_of_their_mean_size": 2.6}, "vdW-DF2 against r²SCAN+rVV10": {"on_each_member's_sign": {"agree": 3, "disagree": 0}, "on_each_pair's_order": {"agree": 3, "disagree": 0}, "mean_difference": 0.257, "mean_absolute_difference_as_percent_of_the_mean_size": 11.5, "mean_absolute_difference_in_changes_between_members_as_percent_of_their_mean_size": 11.3}, "RPBE against r²SCAN+rVV10": {"on_each_member's_sign": {"agree": 2, "disagree": 0}, "on_each_pair's_order": {"agree": 1, "disagree": 0}, "mean_difference": 0.35, "mean_absolute_difference_as_percent_of_the_mean_size": 10.4, "mean_absolute_difference_in_changes_between_members_as_percent_of_their_mean_size": 2.0}}}]}